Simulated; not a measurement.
{"formula": "Ba3Pt7Al2", "space_group": "R-3m", "property": "orbital make-up of the electronic states", "method": {"name": "r²SCAN, with Löwdin's projections of the states", "program": "our DFT code", "known_error": "In our tests on 61 crystals, our DFT code and VASP agreed within 0.05 eV on a centre and 1 point on a share nine times in ten, but another choice of orbitals often changes a share by 10 to 60% of itself, and typically moves a centre by 0.1 eV, or by 0.3 for an early metal's d and 0.7 for a metal's p."}, "notes": ["Our DFT code projects the states on free atoms' orbitals, made orthogonal by Löwdin's method, and our own script averages over energy, so counts and shares are approximate.", "A shell's centre is the mean energy of the middle 80% of its filled states, over all its element's atoms, and its marks are the means around their 10% and 90% points. Its count includes its share of the bonds, so a formally empty shell has one too.", "Energies are from the Fermi level, and states are counted down to −12 eV, or −17 for Ba 5p and Al 3p. A shell may have gaps between its marks, so its centre is a mean and needn't be a level. Weight in a distant band can pull a mark far out, and the centre too.", "Densities of states are of both spins, and are converged to about 5%, except beside narrow peaks and in dips. Those at the Fermi level are averaged over about 0.1 eV, so beside a steep edge they take in its tail.", "The rest of the states lies in shells that aren't named, such as most elements' outer s, or in no orbital, as between the atoms. Most metals' empty p shells aren't projected on, so their neighbours' counts and shares take in part of that weight.", "The empty d shell of Ba is projected on for the shares, and not for the counts.", "The d shell of Ba is wide enough to take in part of the neighbours' states, so its weight at the Fermi level can be too high.", "These states are calculated without spin–orbit coupling, which would split Ba 5p and Pt 5d."], "structure": {"cell": {"a": 5.75, "c": 25.625}, "sites": [["Ba", "3a", 0, 0, 0], ["Ba", "6c", 0, 0, 0.1415], ["Pt", "3b", 0, 0, 0.5], ["Pt", "18h", 0.1635, 0.8365, 0.4075], ["Al", "6c", 0, 0, 0.3313]], "relaxed_in": "r²SCAN", "starting_structure": "a guess, made by putting other elements into another crystal's structure, and relaxing or resizing it with learned potentials"}, "values": {"filled_shells": {"Ba 5p": {"electrons_per_atom": 5.9, "centre_eV": -13.55, "lower_mark_eV": -14.2, "upper_mark_eV": -12.0}, "Pt 5d": {"electrons_per_atom": 9.2, "centre_eV": -3.23, "lower_mark_eV": -5.0, "upper_mark_eV": -1.6}, "Al 3p": {"electrons_per_atom": 2.2, "centre_eV": -4.25, "lower_mark_eV": -8.2, "upper_mark_eV": -0.7}}, "states_at_the_fermi_level_per_eV_per_atom": 0.37, "mean_states_per_eV_per_atom_in_ranges_from_the_fermi_level": {"−1.5 to 0 eV": 0.4, "−0.3 to 0 eV": 0.39, "0 to 0.3 eV": 0.33, "0 to 1.5 eV": 0.4}, "shares_at_the_fermi_level_percent": {"Pt 5d": 35, "Ba 5d": 22, "Al 3p": 15, "the rest": 28}, "states_at_the_fermi_level_per_eV_per_atom_of_its_element": {"Ba 5d": 0.33, "Pt 5d": 0.22, "Al 3p": 0.33}}, "ground_state": {"method": "r²SCAN", "program": "our DFT code", "energy_above_hull_meV_per_atom": 1, "magnetic_order": "none"}, "notes_on_the_results": {"notes": ["Within 1.5 eV of the Fermi level the density of states, per eV and atom and averaged over about 0.1 eV, is highest (0.50) at +1.25 eV. Within 1.5 eV of the Fermi level it is lowest (0.32) at +0.25 eV."]}, "run_times": {"this_property": ["Our DFT code, r²SCAN single point with density of states, 2 runs (12 atoms, 7×7×7 k-mesh, 14×14×14 k-mesh for the density of states): 36 to 39 s each on 16 vCPUs (AMD EPYC).", "Of these, the runs added for the analysis of the shells (methods run: r²SCAN) used 9.6 vCPU-minutes.", "Of these, the runs added for the analysis of the Fermi level (methods run: r²SCAN) used 10 vCPU-minutes.", "A calculation may also rest on runs that weren't added for it."]}}